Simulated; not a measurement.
{"material": "I-42d CdSnAs₂(110) on F-43m BeS(110)", "family": "junctions of semiconductors and insulators", "design": {"substrate": "BeS", "film": "CdSnAs2", "fit": 1}, "method": "One abrupt interface between two stoichiometric slabs in vacuum, at 0 K, with the film strained to the substrate. Indices are on the axes of each space group's standard setting. Each crystal was relaxed beforehand in r²SCAN+rVV10 in VASP. The learned potential PET-MAD ranked its faces and endings, and with D3 chose the arrangement, and but for magnetic metals and some other magnets set the film's thinning and inner displacements and each slab's far face, which DFT holds as they are. r²SCAN+rVV10 in our DFT code (PAW, 480 eV, dipole correction) relaxed up to 6 Å on each side of the interface, and the same atoms of each slab alone, for up to three pairs of endings. The values are those of the pair with the highest work of separation less the cost of its two cuts, which is the potential's less what the bare slabs gain in DFT. Band edges are those of the unstrained bulk crystals in HSE06, plus any spin–orbit shift from r²SCAN in VASP, lined up by the atoms' potentials in each slab's middle, and followed to the interface along any field there.", "check_against_measurements": {"summary": "The valence offsets were compared with published measurements on 103 pairs, whatever face was measured, and the conduction offsets on 40, many of them derived from measured gaps. They were 0.91 and 0.93 eV off (root mean square). Half of the valence offsets were within 0.38 eV, but 19 missed by over 1 eV, and the worst by 3.9 eV. Sorted afterwards, those with a face that is said to be made neutral by a partly filled plane, or with a warning of a field, did no better than predicting no change, and those with a gap of over 6 eV were about 1.2 eV off. The work and the dipole are unchecked. About a fifth of the library was added after this comparison: most of its magnets, ordered alloys and semimetals, every crystal of over 24 atoms, and those with Pr, Nd or a noble gas.", "properties": {"valence offset": {"bar": "missed, with a mean error in a change of 0.92 eV, against a bar of 0.35 and 1.76 for predicting no change", "least_change_taken_as_resolved": "0.95 eV"}, "conduction offset": {"bar": "missed, with a mean error in a change of 0.70 eV, against a bar of 0.35 and 1.42 for predicting no change", "least_change_taken_as_resolved": "0.95 eV"}}}, "known_limit": "Our DFT code often warns that a k-mesh, which is shifted off Γ, lacks the crystal's symmetry. For 107 bulk crystals with that warning, the HSE06 gaps were within 0.1 eV of VASP's. Its effect on the slabs is untested.", "warnings": ["Nothing tests how far the two crystals would react in time, or whether this interface could be grown. Other faces, endings or oxygen contents can give very different values."], "caution": "Some of these results are doubtful; see the notes after them.", "substrate": {"formula": "BeS", "space_group": "F-43m", "lattice_lengths_A": [4.865, 4.865, 4.865], "face": "(110)", "cells_in_the_ending": 1, "outer_planes_before_relaxing": "BeS, BeS at 1.7 Å", "on_the_relaxed_bare_face": "each element's outermost atom lies at a depth of 0.0 Å for S and 0.5 Å for Be", "hse06_gap_eV": 4.08, "r2scan_rvv10_gap_without_spin_orbit_coupling_eV": 3.53, "spin_orbit_coupling_included": false, "bare_ionisation_energy_eV": 7.17, "bare_electron_affinity_eV": 3.1}, "film": {"formula": "CdSnAs2", "space_group": "I-42d", "lattice_lengths_A": [6.121, 6.121, 11.989], "face": "(110)", "cells_in_the_ending": 1, "outer_planes_before_relaxing": "CdSnAs₂, CdSnAs₂ at 2.2 Å", "on_the_relaxed_bare_face": "each element's outermost atom lies at a depth of 0.0 Å for As, 0.9 Å for Sn and 0.9 Å for Cd", "note": "The lattice lengths are the unstrained crystal's, and the bare levels the strained film's.", "hse06_gap_eV": 0.19, "r2scan_rvv10_gap_without_spin_orbit_coupling_eV": 0.05, "spin_orbit_coupling_included": true, "bare_ionisation_energy_eV": 5.06, "bare_electron_affinity_eV": 4.87}, "fit": "2 cells of CdSnAs₂(110) on 6 of BeS(110), with [1-10] along [1-1-1], in 100.4 Å² and 220 atoms; the film is strained by −0.6% and −2.7% in the plane and +1.1% along its normal", "values": {"valence_offset_eV": 1.61, "conduction_offset_eV": -2.27, "work_of_separation_J_per_m2": 0.28, "shortest_distance_across_A": 2.33, "interface_dipole_eV": -0.5, "alignment": "straddling (type I), with the lower conduction edge in CdSnAs₂ and the higher valence edge in CdSnAs₂"}, "standard_errors": {}, "definitions": {"valence_offset_eV": "The film's valence edge less the substrate's.", "conduction_offset_eV": "The film's conduction edge less the substrate's.", "work_of_separation_J_per_m2": "The energy to part the interface into two relaxed slabs, with the film still strained.", "shortest_distance_across_A": "The shortest distance between an atom of the substrate and one of the film.", "interface_dipole_eV": "How far joining raises the film's levels against the substrate's, from where a common vacuum level puts them."}, "search": ["the learned potential PET-MAD, with D3's dispersion, relaxed 32 placings, and has a work of separation of 0.30 J/m² for this one", "BeS ends, before relaxing and in one cell of its face, in BeS, BeS at 1.7 Å", "CdSnAs₂ ends, before relaxing and in one cell of its face, in CdSnAs₂, CdSnAs₂ at 2.2 Å"], "other_endings": [], "bonding": "shortest distance across 2.33 Å (As–Be, the film's atom first); contacts within 1.17 times their covalent radii and 0.7 Å of both atoms' shortest: As–Be 2.0 per nm² at 2.33–2.47 Å, Sn–Be 1.0 per nm² at 2.53 Å, Cd–S 2.0 per nm² at 2.64–2.82 Å, Sn–S 1.0 per nm² at 2.81 Å", "structure": {"cell_A": [[6.88, 4.865, 0.0], [-6.88, 9.729, 0.0], [0.0, 0.0, 56.0]], "symbols": "Be S Be S Be S Be S Be S Be S Be S Be S Be S Be S Be S Be S Be S Be S Be S Be S Be S Be S Be S Be S Be S Be S Be S Be S Be S Be S Be S Be S Be S Be S Be S Be S Be S Be S Be S Be S Be S Be S Be S Be S Be S Be S Be S Be S Be S Be S Be S Be S Be S Be S Be S Be S Be S Be S Be S Be S Be S Be S Be S Be S Be S Be S Be S Be S Be S Be S As Cd Sn As As Cd Sn As As Cd Sn As As Cd Sn As As Cd Sn As As Cd Sn As As Cd Sn As As Cd Sn As As Cd Sn As As Cd Sn As As Cd Sn As As Cd Sn As As Cd Sn As As Cd Sn As As Cd Sn As As Cd Sn As As Cd Sn As As Cd Sn As As Cd Sn As As Cd Sn As As Cd Sn As As Cd Sn As", "substrate_atoms": 132, "positions_from_the_learned_potential_A": [[3.44, 9.39, 7.55], [-1.72, 8.45, 7.06], [-1.72, 7.3, 8.81], [-3.44, 6.08, 8.87], [3.44, 9.73, 10.59], [-1.72, 8.51, 10.56], [-1.72, 7.3, 12.29], [-3.44, 6.08, 12.29], [3.44, 9.73, 14.01], [-1.72, 8.51, 14.01], [-1.72, 7.3, 15.73], [-3.44, 6.08, 15.73], [3.44, 9.73, 17.45], [-1.72, 8.51, 17.45], [-1.72, 7.3, 19.17], [-3.44, 6.08, 19.17], [3.42, 9.72, 20.84], [-1.72, 8.52, 20.84], [-1.71, 7.29, 22.51], [-3.47, 6.12, 22.53], [3.42, 9.52, 23.88], [-1.71, 8.42, 24.16], [-3.44, 9.39, 7.55], [-1.72, 13.32, 7.06], [-1.72, 12.16, 8.81], [-3.44, 10.95, 8.87], [-3.44, 9.73, 10.59], [-1.72, 13.37, 10.56], [-1.72, 12.16, 12.29], [-3.44, 10.95, 12.29], [-3.44, 9.73, 14.01], [-1.72, 13.38, 14.01], [-1.72, 12.16, 15.73], [-3.44, 10.95, 15.73], [-3.44, 9.73, 17.45], [5.16, 3.65, 17.45], [-1.72, 12.16, 19.17], [-3.44, 10.95, 19.17], [-3.44, 9.74, 20.87], [-1.71, 13.38, 20.9], [-1.72, 12.17, 22.66], [-3.44, 10.98, 22.58], [-3.4, 9.59, 24.1], [-1.7, 13.31, 24.43], [-0.0, 14.26, 7.55], [1.72, 3.59, 7.06], [1.72, 2.43, 8.81], [0.0, 1.22, 8.87], [0.0, 14.59, 10.59], [1.72, 3.64, 10.56], [1.72, 2.43, 12.29], [-0.0, 1.22, 12.29], [0.0, 14.59, 14.01], [1.72, 3.65, 14.01], [1.72, 2.43, 15.73], [0.0, 1.22, 15.73], [-0.0, 14.59, 17.45], [1.72, 3.65, 17.45], [1.72, 2.43, 19.17], [0.0, 1.22, 19.17], [6.87, 4.88, 20.86], [1.73, 3.64, 20.89], [1.75, 2.47, 22.65], [-0.01, 1.28, 22.59], [-0.06, 14.31, 23.88], [1.74, 3.57, 24.43], [-0.0, 4.53, 7.55], [1.72, 8.45, 7.06], [1.72, 7.3, 8.81], [0.0, 6.08, 8.87], [0.0, 4.86, 10.59], [1.72, 8.51, 10.56], [1.72, 7.3, 12.29], [-0.0, 6.08, 12.29], [0.0, 4.86, 14.01], [1.72, 8.51, 14.01], [1.72, 7.3, 15.73], [0.0, 6.08, 15.73], [0.0, 4.86, 17.45], [1.72, 8.51, 17.45], [1.72, 7.3, 19.17], [-0.0, 6.08, 19.17], [0.02, 4.85, 20.85], [1.71, 8.5, 20.89], [1.75, 7.25, 22.58], [0.02, 6.07, 22.58], [0.09, 4.6, 23.97], [1.74, 8.48, 24.28], [-0.0, 9.39, 7.55], [-5.16, 8.45, 7.06], [-5.16, 7.3, 8.81], [0.0, 10.95, 8.87], [0.0, 9.73, 10.59], [-5.16, 8.51, 10.56], [1.72, 12.16, 12.29], [-0.0, 10.95, 12.29], [0.0, 9.73, 14.01], [-5.16, 8.51, 14.01], [1.72, 12.16, 15.73], [-0.0, 10.95, 15.73], [0.0, 9.73, 17.45], [-5.16, 8.51, 17.45], [1.72, 12.16, 19.17], [-0.0, 10.95, 19.17], [-0.01, 9.74, 20.89], [-5.17, 8.53, 20.88], [1.66, 12.18, 22.6], [-0.01, 10.94, 22.64], [-0.04, 9.59, 24.27], [-5.2, 8.56, 24.28], [3.44, 4.53, 7.55], [-1.72, 3.59, 7.06], [-1.72, 2.43, 8.81], [3.44, 6.08, 8.87], [3.44, 4.86, 10.59], [-1.72, 3.64, 10.56], [-1.72, 2.43, 12.29], [3.44, 6.08, 12.29], [3.44, 4.86, 14.01], [-1.72, 3.65, 14.01], [5.16, 7.3, 15.73], [3.44, 6.08, 15.73], [3.44, 4.86, 17.45], [-1.72, 3.65, 17.45], [5.16, 7.3, 19.17], [3.44, 6.08, 19.17], [3.45, 4.86, 20.88], [-1.73, 3.65, 20.9], [5.12, 7.27, 22.6], [3.45, 6.04, 22.66], [3.48, 4.73, 24.34], [-1.74, 3.72, 24.36], [0.06, 10.19, 48.94], [-2.36, 10.04, 48.04], [0.95, 5.06, 48.06], [-3.42, 7.68, 48.65], [-0.02, 6.71, 46.32], [0.69, 9.25, 46.52], [-2.63, 6.67, 46.37], [-3.56, 11.54, 46.29], [-3.5, 7.86, 44.18], [0.77, 5.47, 44.12], [-2.7, 10.33, 44.15], [-0.1, 10.3, 44.18], [-3.54, 11.52, 41.99], [-2.69, 6.7, 41.98], [0.75, 9.14, 41.97], [-0.08, 6.69, 41.95], [-0.08, 10.33, 39.81], [-2.69, 10.35, 39.78], [0.75, 5.49, 39.79], [-3.54, 7.87, 39.77], [-0.1, 6.66, 37.61], [0.75, 9.13, 37.6], [-2.69, 6.71, 37.6], [-3.52, 11.55, 37.58], [-3.52, 7.9, 35.43], [0.75, 5.49, 35.4], [-2.69, 10.36, 35.41], [-0.1, 10.31, 35.39], [-3.54, 11.52, 33.23], [-2.69, 6.7, 33.22], [0.75, 9.14, 33.22], [-0.08, 6.69, 33.2], [-0.13, 10.43, 31.07], [-2.75, 10.48, 30.94], [0.85, 5.42, 31.1], [-3.56, 7.99, 31.14], [-0.16, 6.34, 28.85], [0.61, 9.4, 28.83], [-2.81, 6.62, 29.07], [-3.47, 11.58, 28.69], [-3.19, 7.59, 26.81], [1.09, 12.47, 26.83], [-2.79, 10.23, 26.51], [-0.16, 10.23, 26.5], [0.06, 2.89, 48.94], [4.52, 7.61, 48.04], [0.95, 12.36, 48.06], [3.46, 5.25, 48.65], [-0.02, 14.01, 46.32], [0.69, 1.95, 46.52], [4.25, 4.24, 46.37], [3.32, 9.11, 46.29], [3.38, 5.42, 44.18], [0.77, 12.77, 44.12], [4.18, 7.9, 44.15], [-0.1, 3.0, 44.18], [3.34, 9.09, 41.99], [4.19, 4.27, 41.98], [0.75, 1.84, 41.97], [-0.08, 13.98, 41.95], [-0.08, 3.03, 39.81], [4.19, 7.92, 39.78], [0.75, 12.79, 39.79], [3.34, 5.44, 39.77], [-0.1, 13.95, 37.61], [0.75, 1.84, 37.6], [4.19, 4.28, 37.6], [3.36, 9.12, 37.58], [3.36, 5.47, 35.43], [0.75, 12.78, 35.4], [4.19, 7.92, 35.41], [-0.1, 3.01, 35.39], [3.34, 9.09, 33.23], [4.19, 4.27, 33.22], [0.75, 1.84, 33.22], [-0.08, 13.98, 33.2], [-0.13, 3.03, 31.1], [4.13, 7.86, 31.06], [0.72, 12.94, 30.92], [3.43, 5.35, 30.94], [-0.02, 14.16, 28.65], [0.83, 2.13, 28.82], [4.22, 4.32, 28.62], [3.27, 9.01, 28.86], [3.46, 5.88, 26.54], [1.35, 7.58, 26.73], [-1.95, 3.17, 27.04], [0.34, 4.45, 27.31]], "relaxed_positions_A": [[3.44, 9.39, 7.55], [-1.72, 8.45, 7.06], [-1.72, 7.3, 8.81], [-3.44, 6.08, 8.87], [3.44, 9.73, 10.59], [-1.72, 8.51, 10.56], [-1.72, 7.3, 12.29], [-3.44, 6.08, 12.29], [3.44, 9.73, 14.01], [-1.72, 8.51, 14.01], [-1.72, 7.3, 15.73], [-3.44, 6.08, 15.73], [3.44, 9.73, 17.45], [-1.72, 8.51, 17.45], [-1.72, 7.3, 19.17], [-3.44, 6.08, 19.17], [3.42, 9.72, 20.85], [-1.72, 8.52, 20.84], [-1.71, 7.29, 22.53], [-3.47, 6.11, 22.55], [3.42, 9.53, 23.93], [-1.71, 8.43, 24.17], [-3.44, 9.39, 7.55], [-1.72, 13.32, 7.06], [-1.72, 12.16, 8.81], [-3.44, 10.95, 8.87], [-3.44, 9.73, 10.59], [-1.72, 13.37, 10.56], [-1.72, 12.16, 12.29], [-3.44, 10.95, 12.29], [-3.44, 9.73, 14.01], [-1.72, 13.38, 14.01], [-1.72, 12.16, 15.73], [-3.44, 10.95, 15.73], [-3.44, 9.73, 17.45], [5.16, 3.65, 17.45], [-1.72, 12.16, 19.17], [-3.44, 10.95, 19.17], [-3.44, 9.74, 20.88], [-1.71, 13.37, 20.9], [-1.72, 12.18, 22.67], [-3.44, 10.97, 22.59], [-3.41, 9.62, 24.14], [-1.7, 13.32, 24.44], [-0.0, 14.26, 7.55], [1.72, 3.59, 7.06], [1.72, 2.43, 8.81], [0.0, 1.22, 8.87], [0.0, 14.59, 10.59], [1.72, 3.64, 10.56], [1.72, 2.43, 12.29], [0.0, 1.22, 12.29], [0.0, 14.59, 14.01], [1.72, 3.65, 14.01], [1.72, 2.43, 15.73], [0.0, 1.22, 15.73], [0.0, 14.59, 17.45], [1.72, 3.65, 17.45], [1.72, 2.43, 19.17], [0.0, 1.22, 19.17], [6.87, 4.87, 20.87], [1.73, 3.64, 20.89], [1.75, 2.46, 22.66], [-0.01, 1.26, 22.6], [-0.06, 14.32, 23.91], [1.72, 3.59, 24.43], [-0.0, 4.53, 7.55], [1.72, 8.45, 7.06], [1.72, 7.3, 8.81], [0.0, 6.08, 8.87], [0.0, 4.86, 10.59], [1.72, 8.51, 10.56], [1.72, 7.3, 12.29], [0.0, 6.08, 12.29], [0.0, 4.86, 14.01], [1.72, 8.51, 14.01], [1.72, 7.3, 15.73], [0.0, 6.08, 15.73], [0.0, 4.86, 17.45], [1.72, 8.51, 17.45], [1.72, 7.3, 19.17], [0.0, 6.08, 19.17], [0.01, 4.84, 20.86], [1.71, 8.5, 20.88], [1.75, 7.25, 22.58], [0.01, 6.07, 22.58], [0.07, 4.62, 24.01], [1.74, 8.48, 24.27], [-0.0, 9.39, 7.55], [-5.16, 8.45, 7.06], [-5.16, 7.3, 8.81], [0.0, 10.95, 8.87], [0.0, 9.73, 10.59], [-5.16, 8.51, 10.56], [1.72, 12.16, 12.29], [0.0, 10.95, 12.29], [0.0, 9.73, 14.01], [-5.16, 8.51, 14.01], [1.72, 12.16, 15.73], [0.0, 10.95, 15.73], [0.0, 9.73, 17.45], [-5.16, 8.51, 17.45], [1.72, 12.16, 19.17], [0.0, 10.95, 19.17], [-0.01, 9.74, 20.91], [-5.17, 8.52, 20.88], [1.67, 12.18, 22.62], [-0.01, 10.94, 22.65], [-0.04, 9.6, 24.3], [-5.2, 8.55, 24.31], [3.44, 4.53, 7.55], [-1.72, 3.59, 7.06], [-1.72, 2.43, 8.81], [3.44, 6.08, 8.87], [3.44, 4.86, 10.59], [-1.72, 3.64, 10.56], [-1.72, 2.43, 12.29], [3.44, 6.08, 12.29], [3.44, 4.86, 14.01], [-1.72, 3.65, 14.01], [5.16, 7.3, 15.73], [3.44, 6.08, 15.73], [3.44, 4.86, 17.45], [-1.72, 3.65, 17.45], [5.16, 7.3, 19.17], [3.44, 6.08, 19.17], [3.45, 4.85, 20.9], [-1.73, 3.64, 20.9], [5.12, 7.27, 22.62], [3.45, 6.04, 22.66], [3.48, 4.74, 24.37], [-1.74, 3.7, 24.38], [0.09, 10.2, 48.99], [-2.33, 10.05, 48.09], [0.98, 5.07, 48.11], [-3.38, 7.69, 48.7], [0.01, 6.72, 46.37], [0.73, 9.26, 46.57], [-2.59, 6.68, 46.42], [-3.53, 11.55, 46.33], [-3.46, 7.87, 44.23], [0.8, 5.48, 44.16], [-2.67, 10.34, 44.19], [-0.06, 10.31, 44.22], [-3.5, 11.53, 42.04], [-2.66, 6.71, 42.03], [0.79, 9.15, 42.02], [-0.04, 6.7, 42.0], [-0.04, 10.34, 39.85], [-2.66, 10.36, 39.83], [0.78, 5.5, 39.83], [-3.51, 7.88, 39.82], [-0.06, 6.67, 37.66], [0.78, 9.14, 37.65], [-2.65, 6.72, 37.64], [-3.48, 11.56, 37.62], [-3.48, 7.91, 35.48], [0.78, 5.5, 35.45], [-2.66, 10.37, 35.46], [-0.07, 10.32, 35.44], [-3.5, 11.53, 33.28], [-2.66, 6.71, 33.27], [0.79, 9.15, 33.27], [-0.04, 6.7, 33.25], [-0.11, 10.44, 31.13], [-2.74, 10.5, 30.96], [0.89, 5.42, 31.17], [-3.54, 8.0, 31.19], [-0.16, 6.37, 28.97], [0.58, 9.36, 28.89], [-2.81, 6.64, 29.12], [-3.49, 11.57, 28.7], [-3.13, 7.55, 26.82], [1.16, 12.42, 26.9], [-2.81, 10.21, 26.53], [-0.16, 10.21, 26.54], [0.09, 2.9, 48.99], [4.55, 7.62, 48.09], [0.98, 12.37, 48.11], [3.5, 5.26, 48.7], [0.01, 14.02, 46.37], [0.73, 1.96, 46.57], [4.29, 4.25, 46.42], [3.35, 9.12, 46.33], [3.42, 5.43, 44.23], [0.8, 12.78, 44.16], [4.21, 7.91, 44.19], [-0.06, 3.01, 44.22], [3.38, 9.1, 42.04], [4.22, 4.28, 42.03], [0.79, 1.85, 42.02], [-0.04, 13.99, 42.0], [-0.04, 3.04, 39.85], [4.22, 7.93, 39.83], [0.78, 12.8, 39.83], [3.37, 5.45, 39.82], [-0.06, 13.96, 37.66], [0.78, 1.85, 37.65], [4.23, 4.29, 37.64], [3.4, 9.13, 37.62], [3.4, 5.48, 35.48], [0.78, 12.79, 35.45], [4.22, 7.93, 35.46], [-0.07, 3.02, 35.44], [3.38, 9.1, 33.28], [4.22, 4.28, 33.27], [0.79, 1.85, 33.27], [-0.04, 13.99, 33.25], [-0.1, 3.03, 31.15], [4.15, 7.84, 31.1], [0.74, 12.95, 30.96], [3.47, 5.33, 30.97], [-0.02, 14.16, 28.67], [0.82, 2.15, 28.84], [4.22, 4.31, 28.65], [3.26, 9.03, 28.92], [3.42, 5.86, 26.58], [1.3, 7.61, 26.73], [-1.95, 3.16, 27.13], [0.33, 4.54, 27.36]], "largest_force_eV_per_A": 0.021}, "notes_on_the_results": {"warnings": ["r²SCAN inverts CdSnAs₂'s bands, at least with spin–orbit coupling, so its shifts are those of its p and s levels at Γ, which were told apart once beforehand. Its edges are less sure for that.", "The joined cell has rearranged, moving an atom of Cd in CdSnAs₂ by 2.2 Å, and another search could end elsewhere."]}, "run_times": ["structure search with the learned potential PET-MAD and D3 (220 atoms): 634 s on 16 vCPUs (AMD EPYC).", "r²SCAN+rVV10 potentials and edges of a bulk crystal in our DFT code, 2 runs (2 to 8 atoms): 4 to 7 s each on 16 vCPUs (AMD EPYC).", "HSE06 band edges of a bulk crystal in our DFT code, 2 runs (2 to 8 atoms): 6 to 13 s each on 16 vCPUs (AMD EPYC).", "r²SCAN+rVV10 relaxation of a slab in our DFT code, 3 runs (88 to 220 atoms): 70 to 740 s each on 16 vCPUs (AMD EPYC, Intel Xeon).", "r²SCAN+rVV10 single point of a slab in our DFT code, 3 runs (88 to 220 atoms): 62 to 333 s each on 16 vCPUs (AMD EPYC, Intel Xeon)."]}